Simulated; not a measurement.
{"material": "Cmc2₁ Si₂N₂O(100) on P6₃/mmc WS₂(0001)", "family": "junctions of semiconductors and insulators", "design": {"substrate": "WS2", "film": "Si2N2O", "fit": 1}, "method": "One abrupt interface between two stoichiometric slabs in vacuum, at 0 K, with the film strained to the substrate. Indices are on the axes of each space group's standard setting. Each crystal was relaxed beforehand in r²SCAN+rVV10 in VASP. The learned potential PET-MAD ranked its faces and endings, and with D3 chose the arrangement, and but for magnetic metals and some other magnets set the film's thinning and inner displacements and each slab's far face, which DFT holds as they are. r²SCAN+rVV10 in our DFT code (PAW, 480 eV, dipole correction) relaxed up to 6 Å on each side of the interface, and the same atoms of each slab alone, for up to three pairs of endings. The values are those of the pair with the highest work of separation less the cost of its two cuts, which is the potential's less what the bare slabs gain in DFT. That pair's bare film is then compared, by its shape, with a table, made once beforehand, of the substrates that this library's calculations relaxed for the same cut of its face. Here the most like of them lies clearly above the lowest in a cell that tiles this one, of those with no more paired anions. So the film is also started from that lowest slab, strained to fit, and relaxed and run in the same way as the search's. It ends 0.42 J/m² lower, so the work of separation, the film's bare levels and the dipole are that film's. The field that carries the film's band edges to the interface in the joined cell is still fitted with the search's own film. Band edges are those of the unstrained bulk crystals in HSE06, plus any spin–orbit shift, lined up by the atoms' potentials in each slab's middle, and followed to the interface along any field there. The spin–orbit shifts of WS₂ are from r²SCAN in VASP.", "check_against_measurements": {"summary": "The valence offsets were compared with published measurements on 103 pairs, whatever face was measured, and the conduction offsets on 40, many of them derived from measured gaps. They were 0.91 and 0.93 eV off (root mean square). Half of the valence offsets were within 0.38 eV, but 19 missed by over 1 eV, and the worst by 3.9 eV. Sorted afterwards, those with a face that is said to be made neutral by a partly filled plane, or with a warning of a field, did no better than predicting no change, and those with a gap of over 6 eV were about 1.2 eV off. The work and the dipole are unchecked. About a fifth of the library was added after this comparison: most of its magnets, ordered alloys and semimetals, every crystal of over 24 atoms, and those with Pr, Nd or a noble gas.", "properties": {"valence offset": {"bar": "missed, with a mean error in a change of 0.92 eV, against a bar of 0.35 and 1.76 for predicting no change", "least_change_taken_as_resolved": "0.95 eV"}, "conduction offset": {"bar": "missed, with a mean error in a change of 0.70 eV, against a bar of 0.35 and 1.42 for predicting no change", "least_change_taken_as_resolved": "0.95 eV"}}}, "warnings": ["Nothing tests how far the two crystals would react in time, or whether this interface could be grown. Other faces, endings or oxygen contents can give very different values."], "caution": "Some of these results are doubtful; see the notes after them.", "substrate": {"formula": "WS2", "space_group": "P6_3/mmc", "lattice_lengths_A": [3.167, 3.167, 12.419], "face": "(0001)", "cells_in_the_ending": 1, "outer_planes_before_relaxing": "S, W at 1.6 Å", "on_the_relaxed_bare_face": "each element's outermost atom lies at a depth of 0.0 Å for S and 1.6 Å for W", "hse06_gap_eV": 1.5, "r2scan_rvv10_gap_without_spin_orbit_coupling_eV": 1.11, "spin_orbit_coupling_included": true, "bare_ionisation_energy_eV": 5.45, "bare_electron_affinity_eV": 3.96}, "film": {"formula": "Si2N2O", "space_group": "Cmc2_1", "lattice_lengths_A": [8.874, 5.489, 4.849], "face": "(100)", "cells_in_the_ending": 1, "outer_planes_before_relaxing": "O, Si₂ at 1.6 Å, N₂ at 1.9 Å, N₂ at 2.5 Å (the cut goes through a plane of O₂, and leaves it partly filled, with O)", "on_the_relaxed_bare_face": "each element's outermost atom lies at a depth of 0.0 Å for O, 1.2 Å for Si and 1.4 Å for N", "note": "The lattice lengths are the unstrained crystal's, and the bare levels the strained film's.", "hse06_gap_eV": 6.65, "r2scan_rvv10_gap_without_spin_orbit_coupling_eV": 5.54, "spin_orbit_coupling_included": false, "bare_ionisation_energy_eV": 8.03, "bare_electron_affinity_eV": 1.37}, "fit": "2 cells of Si₂N₂O(100) on 6 of WS₂(0001), with [010] along [1-100], in 52.1 Å² and 172 atoms; the film is strained by −0.1% and −2.0% in the plane and +0.4% along its normal", "values": {"valence_offset_eV": null, "conduction_offset_eV": null, "work_of_separation_J_per_m2": null, "shortest_distance_across_A": null, "interface_dipole_eV": null, "alignment": null}, "standard_errors": {}, "definitions": {"valence_offset_eV": "The film's valence edge less the substrate's.", "conduction_offset_eV": "The film's conduction edge less the substrate's.", "work_of_separation_J_per_m2": "The energy to part the interface into two relaxed slabs, with the film still strained.", "shortest_distance_across_A": "The shortest distance between an atom of the substrate and one of the film.", "interface_dipole_eV": "How far joining raises the film's levels against the substrate's, from where a common vacuum level puts them."}, "search": ["WS₂ ends, before relaxing and in one cell of its face, in S, W at 1.6 Å", "Si₂N₂O ends, before relaxing and in one cell of its face, in O, Si₂ at 1.6 Å, N₂ at 1.9 Å, N₂ at 2.5 Å (the cut goes through a plane of O₂, and leaves it partly filled, with O)"], "other_endings": [], "bonding": null, "structure": {"cell_A": [[0.0, 5.486, 0.0], [-9.502, 0.0, 0.0], [0.0, 0.0, 60.48]], "symbols": "S W S S W S S W S S W S S W S S W S S W S S W S S W S S W S S W S S W S S W S S W S S W S S W S S W S S W S S W S S W S S W S S W S S W S S W S O Si Si N N N N Si Si O O Si Si N N N N Si Si O O Si Si N N N N Si Si O O Si Si N N N N Si Si O O Si Si N N N N Si Si O O Si Si N N N N Si Si O O Si Si N N N N Si Si O O Si Si N N N N Si Si O O Si Si N N N N Si Si O O Si Si N N N N Si Si O", "substrate_atoms": 72, "positions_from_the_learned_potential_A": [[-4.75, 0.91, 7.05], [-6.34, 1.83, 8.62], [-4.75, 0.91, 10.18], [-6.33, 1.83, 13.23], [-4.75, 0.91, 14.79], [-6.33, 1.83, 16.35], [-4.75, 0.91, 19.44], [-6.33, 1.83, 21.0], [-4.75, 0.91, 22.56], [-6.32, 0.0, 25.56], [-4.74, 4.57, 27.12], [-6.33, 5.47, 28.67], [-6.33, 3.66, 7.05], [-7.92, 4.57, 8.62], [-6.33, 3.66, 10.18], [-7.92, 4.57, 13.23], [-6.33, 3.66, 14.79], [-7.92, 4.57, 16.35], [-6.33, 3.66, 19.44], [-7.92, 4.57, 21.0], [-6.33, 3.66, 22.56], [-7.91, 2.73, 25.57], [-6.33, 1.82, 27.14], [-7.91, 2.74, 28.71], [-1.58, 0.91, 7.05], [-3.17, 1.83, 8.62], [-1.58, 0.91, 10.18], [-3.17, 1.83, 13.23], [-1.58, 0.91, 14.79], [-3.17, 1.83, 16.35], [-1.58, 0.91, 19.44], [-3.17, 1.83, 21.0], [-1.58, 0.91, 22.56], [-3.16, 0.01, 25.57], [-1.57, 4.57, 27.13], [-3.16, 0.01, 28.7], [-3.17, 3.66, 7.05], [-4.75, 4.57, 8.62], [-3.17, 3.66, 10.18], [-4.75, 4.57, 13.23], [-3.17, 3.66, 14.79], [-4.75, 4.57, 16.35], [-3.17, 3.66, 19.44], [-4.75, 4.57, 21.0], [-3.17, 3.66, 22.56], [-4.74, 2.74, 25.57], [-3.16, 1.83, 27.14], [-4.74, 2.75, 28.69], [-7.92, 0.91, 7.05], [-0.0, 1.83, 8.62], [-7.92, 0.91, 10.18], [-0.0, 1.83, 13.23], [-7.92, 0.91, 14.79], [-0.0, 1.83, 16.35], [-7.92, 0.91, 19.44], [-0.0, 1.83, 21.0], [-7.92, 0.91, 22.56], [-9.5, 0.0, 25.56], [-7.91, 4.56, 27.11], [-9.48, 5.47, 28.68], [-9.5, 3.66, 7.05], [-1.58, 4.57, 8.62], [-9.5, 3.66, 10.18], [-1.58, 4.57, 13.23], [-0.0, 3.66, 14.79], [-1.58, 4.57, 16.35], [-0.0, 3.66, 19.44], [-1.58, 4.57, 21.0], [-0.0, 3.66, 22.56], [-1.58, 2.74, 25.58], [-9.49, 1.82, 27.14], [-1.58, 2.75, 28.69], [-3.17, 0.9, 53.43], [-7.58, 0.6, 51.98], [-5.12, 4.45, 51.43], [-5.91, 0.4, 51.42], [-3.48, 4.48, 51.4], [-3.48, 1.71, 50.74], [-5.89, 3.11, 50.85], [-5.14, 1.59, 50.45], [-7.55, 3.23, 50.45], [-3.03, 3.65, 48.89], [-5.47, 1.28, 48.89], [-7.53, 3.29, 47.33], [-5.16, 1.61, 47.33], [-5.88, 3.14, 46.97], [-3.5, 1.77, 46.97], [-3.5, 4.51, 46.36], [-5.88, 0.4, 46.36], [-5.16, 4.36, 46.0], [-7.53, 0.55, 46.0], [-3.05, 0.9, 44.44], [-5.42, 4.01, 44.44], [-7.53, 0.55, 42.87], [-5.16, 4.36, 42.88], [-5.88, 0.39, 42.51], [-3.5, 4.51, 42.51], [-3.5, 1.77, 41.9], [-5.88, 3.14, 41.91], [-5.16, 1.61, 41.54], [-7.53, 3.29, 41.54], [-3.05, 3.65, 39.98], [-5.42, 1.26, 39.98], [-7.53, 3.29, 38.42], [-5.16, 1.61, 38.42], [-5.88, 3.14, 38.06], [-3.5, 1.77, 38.06], [-3.5, 4.51, 37.45], [-5.88, 0.4, 37.45], [-5.16, 4.36, 37.09], [-7.53, 0.55, 37.09], [-3.1, 0.89, 35.52], [-5.4, 4.0, 35.51], [-7.49, 0.59, 33.97], [-5.16, 4.44, 33.97], [-5.83, 0.48, 33.68], [-3.5, 4.58, 33.55], [-3.5, 1.8, 33.0], [-5.84, 3.19, 32.98], [-5.17, 1.59, 32.47], [-7.47, 3.23, 32.96], [-5.44, 1.22, 31.02], [-7.92, 0.9, 53.43], [-2.83, 0.6, 51.98], [-0.36, 4.45, 51.43], [-1.16, 0.4, 51.42], [-8.23, 4.48, 51.4], [-8.23, 1.71, 50.74], [-1.14, 3.11, 50.85], [-0.39, 1.59, 50.45], [-2.8, 3.23, 50.45], [-7.79, 3.65, 48.89], [-0.72, 1.28, 48.89], [-2.78, 3.29, 47.33], [-0.41, 1.61, 47.33], [-1.12, 3.14, 46.97], [-8.25, 1.77, 46.97], [-8.25, 4.51, 46.36], [-1.13, 0.4, 46.36], [-0.41, 4.36, 46.0], [-2.78, 0.55, 46.0], [-7.8, 0.9, 44.44], [-0.67, 4.01, 44.44], [-2.78, 0.55, 42.87], [-0.41, 4.36, 42.88], [-1.12, 0.39, 42.51], [-8.25, 4.51, 42.51], [-8.25, 1.77, 41.9], [-1.13, 3.14, 41.91], [-0.41, 1.61, 41.54], [-2.78, 3.29, 41.54], [-7.8, 3.65, 39.98], [-0.67, 1.26, 39.98], [-2.78, 3.29, 38.42], [-0.41, 1.61, 38.42], [-1.12, 3.14, 38.06], [-8.25, 1.77, 38.06], [-8.25, 4.51, 37.45], [-1.13, 0.4, 37.45], [-0.41, 4.36, 37.09], [-2.78, 0.55, 37.09], [-7.85, 0.89, 35.52], [-0.64, 3.99, 35.51], [-2.74, 0.6, 33.98], [-0.4, 4.44, 33.98], [-1.08, 0.48, 33.7], [-8.24, 4.57, 33.54], [-8.26, 1.79, 32.97], [-1.08, 3.2, 32.99], [-0.44, 1.59, 32.48], [-2.72, 3.24, 32.98], [-0.8, 1.23, 31.04]], "relaxed_positions_A": [[-4.75, 0.91, 7.05], [-6.34, 1.83, 8.62], [-4.75, 0.91, 10.18], [-6.33, 1.83, 13.23], [-4.75, 0.91, 14.79], [-6.33, 1.83, 16.35], [-4.75, 0.91, 19.44], [-6.33, 1.83, 21.0], [-4.75, 0.91, 22.56], [-6.33, 0.0, 25.67], [-4.75, 4.57, 27.24], [-6.35, 5.46, 28.79], [-6.33, 3.66, 7.05], [-7.92, 4.57, 8.62], [-6.33, 3.66, 10.18], [-7.92, 4.57, 13.23], [-6.33, 3.66, 14.79], [-7.92, 4.57, 16.35], [-6.33, 3.66, 19.44], [-7.92, 4.57, 21.0], [-6.33, 3.66, 22.56], [-7.92, 2.72, 25.69], [-6.33, 1.82, 27.26], [-7.92, 2.74, 28.82], [-1.58, 0.91, 7.05], [-3.17, 1.83, 8.62], [-1.58, 0.91, 10.18], [-3.17, 1.83, 13.23], [-1.58, 0.91, 14.79], [-3.17, 1.83, 16.35], [-1.58, 0.91, 19.44], [-3.17, 1.83, 21.0], [-1.58, 0.91, 22.56], [-3.17, 0.01, 25.68], [-1.58, 4.57, 27.24], [-3.17, -0.0, 28.81], [-3.17, 3.66, 7.05], [-4.75, 4.57, 8.62], [-3.17, 3.66, 10.18], [-4.75, 4.57, 13.23], [-3.17, 3.66, 14.79], [-4.75, 4.57, 16.35], [-3.17, 3.66, 19.44], [-4.75, 4.57, 21.0], [-3.17, 3.66, 22.56], [-4.75, 2.74, 25.69], [-3.17, 1.83, 27.25], [-4.75, 2.76, 28.8], [-7.92, 0.91, 7.05], [-0.0, 1.83, 8.62], [-7.92, 0.91, 10.18], [0.0, 1.83, 13.23], [-7.92, 0.91, 14.79], [0.0, 1.83, 16.35], [-7.92, 0.91, 19.44], [0.0, 1.83, 21.0], [-7.92, 0.91, 22.56], [-9.5, 0.0, 25.68], [-7.92, 4.56, 27.22], [-9.49, 5.46, 28.79], [-9.5, 3.66, 7.05], [-1.58, 4.57, 8.62], [-9.5, 3.66, 10.18], [-1.58, 4.57, 13.23], [0.0, 3.66, 14.79], [-1.58, 4.57, 16.35], [0.0, 3.66, 19.44], [-1.58, 4.57, 21.0], [0.0, 3.66, 22.56], [-1.58, 2.74, 25.69], [-9.5, 1.82, 27.26], [-1.59, 2.76, 28.81], [-3.15, 0.88, 53.48], [-7.56, 0.58, 52.03], [-5.1, 4.43, 51.49], [-5.89, 0.39, 51.48], [-3.46, 4.47, 51.46], [-3.46, 1.7, 50.79], [-5.87, 3.09, 50.9], [-5.12, 1.58, 50.51], [-7.53, 3.22, 50.5], [-3.01, 3.64, 48.95], [-5.45, 1.27, 48.95], [-7.51, 3.28, 47.38], [-5.14, 1.6, 47.39], [-5.86, 3.12, 47.03], [-3.48, 1.75, 47.03], [-3.48, 4.5, 46.42], [-5.86, 0.38, 46.42], [-5.14, 4.34, 46.06], [-7.51, 0.54, 46.05], [-3.03, 0.89, 44.49], [-5.4, 3.99, 44.49], [-7.51, 0.54, 42.93], [-5.14, 4.34, 42.93], [-5.86, 0.38, 42.57], [-3.48, 4.5, 42.57], [-3.48, 1.76, 41.96], [-5.86, 3.12, 41.96], [-5.14, 1.6, 41.6], [-7.51, 3.28, 41.6], [-3.03, 3.63, 40.04], [-5.4, 1.25, 40.04], [-7.51, 3.28, 38.47], [-5.14, 1.6, 38.47], [-5.86, 3.12, 38.11], [-3.48, 1.75, 38.11], [-3.48, 4.5, 37.5], [-5.86, 0.38, 37.5], [-5.14, 4.34, 37.14], [-7.51, 0.54, 37.14], [-3.09, 0.89, 35.59], [-5.38, 3.98, 35.57], [-7.49, 0.61, 34.02], [-5.16, 4.44, 34.02], [-5.83, 0.49, 33.78], [-3.49, 4.58, 33.61], [-3.5, 1.81, 33.1], [-5.83, 3.2, 33.04], [-5.16, 1.6, 32.56], [-7.48, 3.27, 32.87], [-5.45, 1.18, 31.12], [-7.9, 0.88, 53.48], [-2.81, 0.58, 52.03], [-0.34, 4.43, 51.49], [-1.13, 0.39, 51.48], [-8.21, 4.47, 51.46], [-8.21, 1.7, 50.79], [-1.12, 3.09, 50.9], [-0.36, 1.58, 50.51], [-2.78, 3.22, 50.5], [-7.77, 3.64, 48.95], [-0.7, 1.27, 48.95], [-2.76, 3.28, 47.38], [-0.39, 1.6, 47.39], [-1.1, 3.12, 47.03], [-8.23, 1.75, 47.03], [-8.23, 4.5, 46.42], [-1.1, 0.38, 46.42], [-0.39, 4.34, 46.06], [-2.76, 0.54, 46.05], [-7.78, 0.89, 44.49], [-0.65, 3.99, 44.49], [-2.76, 0.54, 42.93], [-0.39, 4.34, 42.93], [-1.1, 0.38, 42.57], [-8.23, 4.5, 42.57], [-8.23, 1.76, 41.96], [-1.1, 3.12, 41.96], [-0.39, 1.6, 41.6], [-2.76, 3.28, 41.6], [-7.78, 3.63, 40.04], [-0.65, 1.25, 40.04], [-2.76, 3.28, 38.47], [-0.39, 1.6, 38.47], [-1.1, 3.12, 38.11], [-8.23, 1.75, 38.11], [-8.23, 4.5, 37.5], [-1.1, 0.38, 37.5], [-0.39, 4.34, 37.14], [-2.76, 0.54, 37.14], [-7.84, 0.89, 35.59], [-0.62, 3.98, 35.58], [-2.73, 0.6, 34.03], [-0.38, 4.44, 34.03], [-1.07, 0.49, 33.8], [-8.23, 4.58, 33.6], [-8.25, 1.81, 33.06], [-1.07, 3.21, 33.06], [-0.43, 1.6, 32.55], [-2.71, 3.25, 33.01], [-0.84, 1.2, 31.14]], "largest_force_eV_per_A": 0.049}, "notes_on_the_results": {"warnings": ["Alone, the slab of Si₂N₂O has states deep in its gap, as a face that isn't fully reconstructed does. Its bare levels, the dipole and the work may therefore be far from a real surface's, and so may the line-up where the crystals hardly bond.", "The joined cell has rearranged, moving an atom of S in WS₂ by 1.9 Å, and another search could end elsewhere.", "Alone, the slab of WS₂ has rearranged, moving an atom of W by 1.8 Å, much as in the joined cell. Its bare levels are that slab's, and the work is measured against it.", "Alone, the slab of Si₂N₂O has rearranged, moving an atom of O by 1.6 Å. Its bare levels are that slab's, and the work is measured against it.", "The joined cell is the search's own, and wasn't started again from the lower bare film, so it may not be the lowest. A lower one would have a higher work, and could have another line-up and dipole.", "The comparison with measurements had each search's own bare slabs and joined cell, so it doesn't test a work that is found this way."], "why_null": "Values of valence_offset_eV, conduction_offset_eV, work_of_separation_J_per_m2, interface_dipole_eV, alignment, shortest_distance_across_A and bonding that aren't known to be sound are left out."}, "run_times": ["structure search with the learned potential PET-MAD and D3 (172 atoms): 971 s on 16 vCPUs (AMD EPYC).", "r²SCAN+rVV10 potentials and edges of a bulk crystal in our DFT code, 2 runs (6 to 10 atoms): 7 to 12 s each on 16 vCPUs (AMD EPYC).", "HSE06 band edges of a bulk crystal in our DFT code, 2 runs (6 to 10 atoms): 7 to 10 s each on 16 vCPUs (AMD EPYC).", "r²SCAN+rVV10 relaxation of a slab in our DFT code, 3 runs (72 to 172 atoms): 53 to 666 s each on 16 vCPUs (AMD EPYC, Intel Xeon).", "r²SCAN+rVV10 single point of a slab in our DFT code, 3 runs (72 to 172 atoms): 32 to 101 s each on 16 vCPUs (AMD EPYC, Intel Xeon).", "r²SCAN+rVV10 relaxation of the film that starts from the table's slab in our DFT code (100 atoms): 349 s on 16 vCPUs (Intel Xeon).", "r²SCAN+rVV10 single point of the film that starts from the table's slab in our DFT code (100 atoms): 32 s on 16 vCPUs (Intel Xeon).", "HSE06 band edges of WS₂, at listed points and over the zone, in our DFT code (6 atoms): 9 s on 16 vCPUs (AMD EPYC).", "HSE06 band edges of Si₂N₂O, at listed points and over the zone, in our DFT code (10 atoms): 11 s on 16 vCPUs (AMD EPYC)."]}